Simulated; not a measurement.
{"formula": "Sr4Ag9In13", "space_group": "P-6m2", "property": "Bader charges", "method": {"name": "r²SCAN, with Bader's analysis of the density", "program": "our DFT code", "known_error": "In our tests on over 100 crystals, our DFT code's and VASP's mean charges of an element differed by 0.01 e in the median, and by about 0.3 e at most, in perchlorates, where our DFT code's match a calculation with all the electrons."}, "notes": ["Sites are numbered by element in the order of the structure's list, and are given only where an element's atoms differ by 0.05 e or more.", "A Bader charge is not an oxidation state: in a salt it's usually smaller, and in an alloy it also counts how the atoms share the space.", "Our own script averages the atoms' charges, and gives any maximum of the density on a bond between two like atoms of a non-metal or metalloid to those atoms.", "Electrons between the atoms, as in an electride, count as an atom's unless the density has a maximum there."], "structure": {"cell": {"a": 12.782, "c": 4.525}, "sites": [["Sr", "1a", 0, 0, 0], ["Sr", "3k", 0.4621, 0.5379, 0.5], ["Ag", "3j", 0.2119, 0.7881, 0], ["Ag", "3j", 0.5851, 0.4149, 0], ["Ag", "3k", 0.8818, 0.1182, 0.5], ["In", "1c", "1/3", "2/3", 0], ["In", "3k", 0.1345, 0.8655, 0.5], ["In", "3k", 0.7511, 0.2489, 0.5], ["In", "6l", 0.3254, 0.0419, 0]], "relaxed_in": "r²SCAN", "starting_structure": "a guess, made by putting other elements into another crystal's structure, and relaxing or resizing it with learned potentials"}, "values": {"mean_charges_e": {"Sr": 1.41, "Ag": -0.68, "In": 0.03}, "charges_of_unlike_sites_e": {"Ag1": -0.79, "Ag2": -0.53, "Ag3": -0.71, "In1": -0.32, "In2": 0.01, "In3": 0.19, "In4": 0.03}, "mean_basin_volumes_Å3": {"Sr": 21.3, "Ag": 25.0, "In": 25.4}}, "ground_state": {"method": "r²SCAN", "program": "our DFT code", "energy_above_hull_meV_per_atom": 21, "magnetic_order": "none"}, "run_times": {"this_property": ["Our DFT code, r²SCAN single point with Bader charges (26 atoms, 176 k-points): 66 s on 16 vCPUs (Intel Xeon)."]}}